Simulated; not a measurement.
{"material": "amorphous Al₆₈Si₂₆Ti₆ oxide", "family": "silicate, aluminate and oxynitride glasses", "design": {"Al": 68, "Mg": 0, "Sr": 0, "La": 0, "Y": 0, "Sc": 0, "Ta": 0, "Ti": 6, "nitrogen": 0}, "nominal_atomic_percent": {"Al": 25.56, "Si": 9.77, "Ti": 2.26, "O": 62.41}, "method": "One small cell of this glass, which a learned potential quenched from the melt. r²SCAN in the DFT code relaxed the atoms without spin, in a cell whose volume the potential had set, and HSE06 was run on the result. A gap lies between a cell's highest filled and lowest empty levels at Γ, so tail and defect states count. The formation energy is from the elements' crystals and O₂ and N₂ molecules, with no correction. The quench is many orders of magnitude faster than any real melt's, and the glass has no hydrogen or pores, so a deposited film may be denser or lighter. This composition may crystallise or unmix when it is really melted.", "check_against_measurements": "None of these values has been checked against measurements.", "atoms_in_the_cell": {"Al": 20, "O": 50, "Si": 8, "Ti": 2}, "shows_crystalline_order": false, "formation_energy_ev_per_atom": -3.057, "r2scan_gap_ev": 2.65, "hse06_gap_ev": 3.969, "relaxation": {"converged": true, "steps": 6, "energy_change_ev": -0.083, "largest_force_left_ev_per_angstrom": 0.048}, "structure_from_the_learned_potential": {"cubic_cell_side_angstrom": 10.004, "positions_angstrom": {"Al": [[3.774, 4.238, 5.745], [7.663, 4.216, 9.872], [9.145, 4.66, 7.267], [3.722, 2.127, 4.112], [7.617, 6.4, 2.259], [6.637, 8.689, 7.362], [0.686, 7.655, 1.991], [4.584, 9.026, 4.652], [1.152, 2.228, 6.036], [0.035, 9.484, 4.542], [5.907, 7.149, 9.501], [0.987, 5.463, 8.935], [6.027, 4.319, 7.666], [4.987, 7.597, 2.212], [6.477, 1.353, 9.03], [8.022, 8.543, 0.623], [8.877, 3.557, 2.304], [1.404, 0.049, 8.473], [8.102, 3.096, 5.437], [1.974, 2.537, 8.969]], "O": [[0.256, 8.81, 8.167], [5.862, 8.84, 3.272], [5.387, 5.884, 2.606], [1.292, 6.277, 3.061], [8.593, 2.61, 0.831], [7.13, 8.464, 9.108], [4.589, 0.848, 5.094], [8.181, 0.999, 8.859], [6.101, 8.624, 5.602], [9.034, 7.358, 1.517], [2.939, 9.315, 8.827], [3.371, 8.328, 5.834], [0.591, 3.754, 2.43], [7.909, 4.861, 1.527], [9.746, 3.33, 6.242], [7.573, 6.929, 3.913], [7.118, 1.708, 5.706], [5.266, 3.403, 1.556], [0.718, 1.316, 9.685], [3.766, 1.518, 2.512], [7.511, 4.42, 6.606], [4.65, 5.26, 6.951], [5.527, 1.013, 0.44], [4.995, 2.928, 6.679], [3.099, 4.632, 2.229], [4.312, 7.564, 0.465], [6.467, 5.506, 9.112], [4.608, 3.769, 4.126], [1.047, 8.703, 3.35], [1.735, 4.068, 8.251], [0.08, 6.22, 7.432], [8.153, 3.42, 3.8], [2.816, 5.874, 5.457], [5.185, 7.63, 7.867], [1.208, 5.605, 0.643], [8.171, 7.994, 6.761], [2.562, 6.752, 8.588], [3.631, 7.951, 3.417], [6.579, 3.109, 8.886], [1.813, 1.477, 7.513], [0.578, 8.069, 5.654], [3.309, 2.379, 0.013], [0.636, 0.953, 5.066], [2.602, 2.933, 5.268], [8.355, 9.433, 4.215], [6.612, 7.503, 1.236], [1.732, 8.189, 0.764], [9.182, 4.572, 9.0], [8.888, 9.96, 1.082], [5.853, 0.46, 7.547]], "Si": [[9.726, 7.808, 7.043], [9.119, 1.227, 0.127], [5.649, 1.49, 6.255], [1.545, 4.963, 2.068], [4.436, 2.017, 1.098], [2.883, 7.986, 9.711], [7.143, 8.422, 4.299], [4.655, 4.466, 2.61]], "Ti": [[3.694, 6.897, 7.038], [2.147, 7.406, 4.486]]}}, "structure_relaxed_by_dft": {"cubic_cell_side_angstrom": 10.004, "positions_angstrom": {"Al": [[3.75, 4.238, 5.735], [7.658, 4.204, 9.872], [9.111, 4.655, 7.253], [3.702, 2.125, 4.104], [7.639, 6.383, 2.264], [6.655, 8.699, 7.36], [0.694, 7.658, 1.983], [4.598, 9.021, 4.651], [1.133, 2.23, 6.034], [0.031, 9.482, 4.534], [5.914, 7.151, 9.509], [0.951, 5.421, 8.944], [6.013, 4.323, 7.679], [4.991, 7.594, 2.214], [6.492, 1.346, 9.035], [8.024, 8.549, 0.635], [8.868, 3.539, 2.312], [1.43, 0.058, 8.479], [8.073, 3.106, 5.425], [2.002, 2.543, 8.964]], "O": [[0.307, 8.797, 8.17], [5.859, 8.837, 3.273], [5.371, 5.888, 2.638], [1.307, 6.285, 3.052], [8.595, 2.595, 0.831], [7.11, 8.481, 9.123], [4.569, 0.84, 5.098], [8.195, 1.01, 8.838], [6.115, 8.618, 5.597], [9.038, 7.36, 1.521], [2.978, 9.364, 8.861], [3.369, 8.313, 5.831], [0.583, 3.755, 2.462], [7.932, 4.861, 1.511], [9.718, 3.325, 6.235], [7.588, 6.918, 3.911], [7.085, 1.721, 5.699], [5.276, 3.403, 1.571], [0.726, 1.319, 9.683], [3.766, 1.51, 2.509], [7.48, 4.421, 6.597], [4.638, 5.258, 6.931], [5.546, 1.018, 0.455], [4.952, 2.916, 6.702], [3.093, 4.614, 2.223], [4.319, 7.573, 0.463], [6.466, 5.51, 9.109], [4.606, 3.759, 4.13], [1.059, 8.694, 3.358], [1.754, 4.074, 8.241], [0.076, 6.213, 7.437], [8.106, 3.441, 3.794], [2.788, 5.873, 5.466], [5.191, 7.611, 7.854], [1.188, 5.595, 0.642], [8.198, 8.01, 6.782], [2.573, 6.786, 8.581], [3.631, 7.971, 3.42], [6.569, 3.106, 8.885], [1.827, 1.484, 7.504], [0.579, 8.069, 5.644], [3.333, 2.402, 0.014], [0.628, 0.957, 5.045], [2.579, 2.939, 5.249], [8.351, 9.434, 4.208], [6.623, 7.484, 1.246], [1.74, 8.203, 0.762], [9.18, 4.552, 8.986], [8.909, 9.954, 1.075], [5.856, 0.457, 7.548]], "Si": [[9.753, 7.801, 7.046], [9.13, 1.226, 0.117], [5.628, 1.49, 6.262], [1.537, 4.954, 2.074], [4.45, 2.019, 1.105], [2.896, 8.014, 9.715], [7.151, 8.416, 4.288], [4.65, 4.462, 2.618]], "Ti": [[3.697, 6.894, 7.045], [2.147, 7.412, 4.472]]}}, "run_times": ["a learned potential's quench at 7 K/ps in LAMMPS, 4 melts to a run, 4 runs (399 atoms): 2,547 to 2,585 s each on 4 vCPUs (AMD EPYC).", "a learned potential's quench of 6 small cells in LAMMPS (80 atoms): 162 s on 4 vCPUs (AMD EPYC).", "r²SCAN relaxation, 6 runs (77 to 80 atoms): 14 to 54 s each on 16 vCPUs (AMD EPYC, Intel Xeon).", "r²SCAN single point, 6 runs (77 to 80 atoms): 4 to 8 s each on 16 vCPUs (AMD EPYC, Intel Xeon).", "HSE06 single point, 6 runs (77 to 80 atoms): 11 to 18 s each on 16 vCPUs (AMD EPYC)."]}